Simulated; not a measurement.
{"subject": "Segregation of K to the Σ7 (321)[-111] symmetric tilt boundary of Au (fcc)", "series": ["Guests at the Σ7 (321)[-111] symmetric tilt boundary of Au (fcc), in which the guest changes", "K at the grain boundaries of Au (fcc), in which the boundary changes", "K at the Σ7 (321)[-111] symmetric tilt boundary of fcc metals, in which the host changes"], "method": "Plane-wave PAW r²SCAN, at a cutoff of 420 eV, with no spin–orbit coupling, zero-point energy or entropy. The periodic cell has 132 sites and one guest for every 0.95 nm² of the boundary, 9.2 Å from its images. Its size is fixed, and its second boundary, whose atoms are held, is 12.4 Å away. The learned potential PET-MAD proposed forms at the boundary from 22 starts. r²SCAN relaxed 7 of those forms, mostly the likeliest to be lowest. The perfect crystal, in a cell of 108 sites, was searched likewise. The starts had the guest both on sites and in holes, and an atom that it replaces goes to the perfect crystal. A guest beside a vacancy wasn't tried, and a large one may lie lower there. Relaxations ran to 0.015 eV/Å, looser than the program's default, on 4 k-points with a Gaussian smearing of 0.25 eV. Each energy is a single point on 24 k-points, at a smearing of 0.15 eV, with a search for lower electronic states, extrapolated to no smearing. In those the program solves a few k-points and interpolates to the rest, which isn't its default, and the search's trials take a coarser mesh. The other cells' meshes are about as dense. The other methods are such single points on r²SCAN's lowest structures, scaled to their own volume of Au: PBEsol (330 eV, lengths × 0.9893) and RPBE (330 eV, lengths × 1.0183). Neighbours are an element's atoms up to 1.25 times as far as its nearest. A segregation energy is a form's energy less that of the guest's lowest form in the perfect crystal, so a negative one means that the boundary binds it. Whether the guest would dissolve or precipitate isn't tested.", "known_errors": "In our tests on 14 cases in metals, twice the area moved the lowest segregation energy by 0.04 eV on average (6% of the mean size, and at most 0.20 eV), and the change in the work of separation by 0.05 eV on average (5% of the mean size, and at most 0.39 eV). Harder searches on other potentials found a form over 0.05 eV lower, in the bulk or at the boundary, in none of 40 random cases, and on the faces in 1 of 40.", "lab_check": "This sort missed its lab check, of segregation energies in metals. Differences between guests' enthalpies in one metal were off by 0.43 eV, or 139% of their measured size. The median of three of our higher-energy boundaries stood for a polycrystal. Ours is the lowest site's energy at 0 K, while a measurement is made hot, and averages over many sites.", "clean_boundary": {"method": "r²SCAN", "crystal": "fcc", "sigma": 7, "disorientation_deg": 38.21, "energy_J_m2": 0.347, "excess_volume_A": 0.29, "work_of_separation_J_m2": 1.75, "roomiest_hole_radius_A": 2.3, "roomiest_hole_radius_in_the_bulk_A": 2.06, "repeat_in_coincidence_cells": 1, "found_by": "A search of 2,826 trials on interatomic potentials, ranked by the learned PET-MAD, varied the grains' slide, the boundary's number of atoms and its repeat, at the crystal's composition. r²SCAN relaxed the lowest candidates, and this is the lowest of those that ended soundly, or the simplest that ties with it."}, "in_the_perfect_crystal": [{"form": "in place of Au", "r²SCAN": {"site_without_the_guest": {"neighbours": "12 Au at a mean 2.92 Å", "Voronoi_volume_A3": 17.5}, "guest_to_neighbours_A": {"Au": [3.01, 3.01, 3.01, 3.01, 3.01, 3.01, 3.01, 3.01, 3.01, 3.01, 3.01, 3.02]}, "guest_Voronoi_volume_A3": 19.3, "largest_move_of_the_host_A": 0.1, "guest_Bader_charge_e": 0.68}}], "at_the_boundary": [{"form": "in place of Au, 1.4 Å from the plane", "such_places_per_nm2": 6.28, "r²SCAN": {"site_without_the_guest": {"neighbours": "11 Au at a mean 2.93 Å", "Voronoi_volume_A3": 18.7}, "guest_off_that_site_A": 0.49, "guest_to_neighbours_A": {"Au": [3.02, 3.02, 3.06, 3.06, 3.1, 3.14, 3.18, 3.21, 3.22, 3.26, 3.3, 3.38, 3.47, 3.69]}, "guest_Voronoi_volume_A3": 22.4, "largest_move_of_the_host_A": 0.53, "guest_Bader_charge_e": 0.73, "segregation_energy_eV": -0.93}}, {"form": "in place of Au, 2.0 Å from the plane", "such_places_per_nm2": 6.28, "r²SCAN": {"site_without_the_guest": {"neighbours": "12 Au at a mean 2.97 Å", "Voronoi_volume_A3": 18.5}, "guest_off_that_site_A": 0.37, "guest_to_neighbours_A": {"Au": [2.98, 3.0, 3.01, 3.02, 3.07, 3.09, 3.11, 3.15, 3.17, 3.19, 3.23, 3.28, 3.53, 3.67]}, "guest_Voronoi_volume_A3": 21.3, "largest_move_of_the_host_A": 0.48, "guest_Bader_charge_e": 0.71, "segregation_energy_eV": -0.65}}, {"form": "in place of Au, 3.7 Å from the plane", "such_places_per_nm2": 6.28, "r²SCAN": {"site_without_the_guest": {"neighbours": "12 Au at a mean 2.93 Å", "Voronoi_volume_A3": 17.8}, "guest_off_that_site_A": 0.58, "guest_to_neighbours_A": {"Au": [3.02, 3.05, 3.06, 3.07, 3.1, 3.11, 3.11, 3.12, 3.19, 3.33, 3.33, 3.39, 3.41, 3.6]}, "guest_Voronoi_volume_A3": 21.8, "largest_move_of_the_host_A": 0.92, "guest_Bader_charge_e": 0.72, "segregation_energy_eV": -0.46}}, {"form": "in place of Au, 3.2 Å from the plane (the tightest site)", "such_places_per_nm2": 6.28, "r²SCAN": {"site_without_the_guest": {"neighbours": "12 Au at a mean 2.91 Å", "Voronoi_volume_A3": 17.4}, "guest_to_neighbours_A": {"Au": [2.93, 2.98, 3.0, 3.01, 3.03, 3.03, 3.03, 3.04, 3.04, 3.08, 3.09, 3.1]}, "guest_Voronoi_volume_A3": 19.6, "largest_move_of_the_host_A": 0.33, "guest_Bader_charge_e": 0.69, "segregation_energy_eV": 0.02}}], "lowest_form": {"segregation_energy_eV": {"r²SCAN": -0.93, "PBEsol": -0.97, "RPBE": -0.94}, "agreement": "The methods agree on the sign. In r²SCAN, PBEsol and RPBE the boundary binds the guest. They span 0.04 eV, or 4% of the largest."}, "cohesion": {"method": "The cell is parted at the weakest cut that was found for the clean boundary (others may be as weak) by 13 Å of vacuum, with a dipole correction, and relaxed. The change in the work of separation is the guest's energy on the faces less that in its lowest form at the boundary (Rice and Wang's measure), so a positive one strengthens it and a negative one embrittles it. This is ideal brittle parting, with no plasticity, and it matters only as far as the guest gathers there. r²SCAN relaxed 4 of the potential's forms on the faces. Some places that would also draw an added Au atom out of the perfect crystal aren't counted for an added guest.", "lab_check": "This sort passed its lab check, of the sign of a guest's effect on cohesion in metals. Most of those measurements are loose, and the size of the change is unchecked.", "with_the_guest_in_its_lowest_form_on_or_just_under_either_face": {"form": "in place of Au, 1.1 Å beyond the outermost plane of a face", "r²SCAN": {"site_without_the_guest": {"neighbours": "6 Au at a mean 2.79 Å"}, "guest_off_that_site_A": 1.21, "guest_to_neighbours_A": {"Au": [3.28, 3.42, 3.49, 3.53, 3.54, 3.68, 3.94]}, "largest_move_of_the_host_A": 0.24, "guest_Bader_charge_e": 0.86, "change_in_work_function_eV": -1.29, "segregation_energy_eV": -2.82}, "change_in_work_of_separation_eV_per_guest": {"r²SCAN": -1.89, "PBEsol": -2.12, "RPBE": -1.58}, "at_this_coverage": {"r²SCAN": {"J_m2": -0.32, "percent_of_the_clean_work": -18.1}}, "agreement": "The methods agree on the sign. In r²SCAN, PBEsol and RPBE it lowers the work of separation of the boundary. They span 0.54 eV, or 25% of the largest."}, "with_the_guest_left_where_that_cut_finds_it": {"form": "1.1 Å beyond the outermost plane of a face, with one Au site left empty 2.0 Å away", "r²SCAN": {"site_without_the_guest": {"neighbours": "9 Au at a mean 2.90 Å"}, "guest_off_that_site_A": 2.03, "guest_to_neighbours_A": {"Au": [3.33, 3.36, 3.44, 3.51, 3.58, 3.62, 3.77]}, "largest_move_of_the_host_A": 0.34, "guest_Bader_charge_e": 0.85, "change_in_work_function_eV": -1.06, "segregation_energy_eV": -2.43}, "change_in_work_of_separation_eV_per_guest": {"r²SCAN": -1.5, "PBEsol": -1.63, "RPBE": -1.31}, "at_this_coverage": {"r²SCAN": {"J_m2": -0.25, "percent_of_the_clean_work": -14.4}}, "agreement": "The methods agree on the sign. In r²SCAN, PBEsol and RPBE it lowers the work of this parting, which isn't the easiest. They span 0.32 eV, or 20% of the largest."}}, "structure": {"about": "The lowest form at the boundary, relaxed in r²SCAN, in Å, from the guest outwards. The boundary is normal to z.", "cell": [[9.525, -4.455, 0.0], [2.381, 8.91, 0.0], [0.0, 0.0, 24.838]], "atoms": "K 0.00 0.00 0.00; Au -2.55 -1.59 0.37; Au 1.83 -1.76 1.63; Au 1.58 1.16 2.35; Au -0.02 2.85 -1.14; Au -2.79 1.32 0.26; Au 2.42 0.99 -1.73; Au 2.30 -1.88 -1.13; Au -0.75 2.71 1.54; Au -0.09 -3.22 0.17; Au -2.38 -0.47 -2.18; Au 0.01 0.75 -3.22; Au -0.02 -2.08 -2.66; Au -0.82 -1.95 2.75; Au 2.36 2.82 0.35; Au -0.90 0.84 3.68; Au -3.19 -0.33 2.68; Au -2.39 2.33 -2.54; Au -2.37 -3.35 -1.68; Au 1.39 -0.79 4.31; Au 2.37 -0.90 -3.84; Au 3.94 -0.25 2.72; Au 4.59 -1.37 0.36; Au 4.69 1.35 -0.01; Au -2.33 4.32 -0.26; Au -3.29 2.54 2.93; Au 1.52 4.11 2.64; Au -4.82 0.98 -1.62; Au 2.43 -4.61 -0.25; Au 0.03 3.59 -3.85; Au -4.86 -1.83 -1.17; Au 4.80 -0.53 -2.26; Au 1.45 -3.62 3.70; Au 0.07 -4.94 -2.20; Au 2.40 2.00 -4.42; Au -2.33 0.40 -4.91; Au 3.97 2.61 2.82; Au 2.40 -3.75 -3.29; Au -2.35 -2.45 -4.40; Au 1.40 2.21 4.92; Au 0.03 -1.21 -5.45; Au 3.94 -3.49 2.00; Au -0.99 3.67 4.31; Au -5.40 -1.78 1.55; Au -0.92 5.44 2.15; Au 4.76 2.35 -2.76; Au -1.01 -1.02 5.86; Au -4.74 -0.89 -3.87; Au 0.03 1.65 -6.01; Au -3.31 -2.29 4.78; Au -3.35 0.60 5.33; Au 0.04 -4.06 -4.95; Au 3.82 -2.31 4.74; Au -2.35 5.14 -3.26; Au 3.76 0.61 5.36; Au -0.99 -3.84 5.32; Au -4.72 1.98 -4.36; Au -2.35 3.22 -5.42; Au -1.03 1.85 6.49; Au 4.79 0.38 -4.96; Au 2.44 0.06 -6.57; Au 2.42 -2.80 -6.01; Au 1.38 -2.61 6.46; Au 1.35 0.25 7.02; Au -3.29 5.33 3.74; Au -3.41 3.44 5.87; Au -2.32 -1.56 -7.13; Au 3.81 -5.19 4.27; Au 0.06 4.51 -6.58; Au -4.69 0.06 -6.57; Au 2.44 2.89 -7.16; Au 1.39 -5.47 5.86; Au -2.32 1.28 -7.70; Au 0.06 -0.28 -8.15; Au 2.41 -5.68 -5.49; Au 1.35 3.15 7.58; Au 0.06 -3.17 -7.71; Au -3.41 -1.32 7.53; Au 3.73 -1.33 7.53; Au -1.02 4.73 7.00; Au -1.05 -2.89 8.06; Au -1.04 -0.02 8.65; Au 4.83 -1.57 -7.13; Au -2.34 6.09 -6.01; Au -3.44 1.57 8.07; Au 3.75 -4.18 6.99; Au 3.71 1.57 8.07; Au 0.07 2.61 -8.76; Au 4.82 1.27 -7.72; Au 2.46 -1.85 -8.75; Au -2.32 4.17 -8.14; Au 1.33 -1.63 9.21; Au -3.39 6.32 6.47; Au -1.06 2.84 9.22; Au 2.45 -4.73 -8.15; Au 2.45 0.93 -9.39; Au 1.35 -4.47 8.63; Au 1.30 1.22 9.80; Au -4.69 -1.85 -8.75; Au -2.38 -0.75 -9.93; Au -2.31 -3.52 -9.38; Au -3.42 4.44 8.63; Au -4.69 0.93 -9.38; Au 0.13 -2.10 -10.38; Au -3.45 -0.32 10.22; Au -0.07 0.66 -10.78; Au -3.46 -3.22 9.78; Au 2.38 3.70 -9.93; Au 3.69 -0.32 10.22; Au -2.25 2.36 -10.38; Au 3.69 -3.23 9.78; Au -1.09 -1.87 10.81; Au 4.76 -0.75 -9.93; Au 1.31 4.15 10.23; Au -1.11 0.92 11.46; Au 3.71 -6.08 9.21; Au -3.47 2.58 10.81; Au 2.31 -3.79 -10.78; Au 3.68 2.58 10.81; Au 4.90 2.36 -10.38; Au 1.28 -3.53 11.45; Au 1.19 -0.75 12.01; Au -2.45 5.12 -10.78; Au 3.50 0.66 -11.99; Au -3.64 0.66 -11.99; Au -1.19 3.70 12.01; Au -1.26 -3.79 -11.99; Au 1.32 2.36 -12.38; Au -3.44 -2.10 -12.38; Au 3.71 -2.10 -12.38; Au -3.48 5.37 11.45; Au 3.57 -5.21 12.01"}, "run_times": ["relaxations with the learned potential PET-MAD, which propose the guest's sites, 3 runs (108 to 132 atoms): 108 to 394 s each on 16 vCPUs (AMD EPYC).", "r²SCAN relaxation, 18 runs (108 to 132 atoms): 86 to 543 s each on 8 vCPUs (AMD EPYC).", "r²SCAN single point, with a search for lower electronic states, in the DFT code, 7 runs (108 to 132 atoms): 31 to 41 s each on one H200.", "r²SCAN single point, with a search for lower electronic states, in the DFT code, 2 runs (108 to 132 atoms): 32 to 35 s each on one H100.", "PBEsol stresses of the perfect crystal, for its lattice, in the DFT code (1 atoms): 5 s on 16 vCPUs (AMD EPYC).", "PBEsol single point, with a search for lower electronic states, in the DFT code, 6 runs (108 to 132 atoms): 18 to 24 s each on one H200.", "RPBE stresses of the perfect crystal, for its lattice, in the DFT code (1 atoms): 8 s on 16 vCPUs (AMD EPYC).", "RPBE single point, with a search for lower electronic states, in the DFT code, 2 runs (108 atoms): 12 to 17 s each on one H100.", "r²SCAN single point, with a search for lower electronic states, in the DFT code (132 atoms): 492 s on 16 vCPUs (AMD EPYC).", "RPBE single point, with a search for lower electronic states, in the DFT code, 5 runs (132 atoms): 19 to 25 s each on one H200.", "r²SCAN relaxation, 4 runs (132 atoms): 11 to 17 s each on one H200.", "r²SCAN relaxation, 2 runs (132 to 133 atoms): 12 to 15 s each on one H100.", "PBEsol single point, with a search for lower electronic states, in the DFT code (132 atoms): 27 s on one H100."]}